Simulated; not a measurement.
{"formula": "CsVSeS2", "space_group": "P-1", "property": "effective masses", "method": {"name": "r²SCAN+rVV10 without spin–orbit coupling or phonons, as the bare bands' conductivity masses, averaged over each edge's carriers at 300 K", "program": "The DFT code and BoltzTraP2 26.3.1"}, "notes": ["A carrier's mass is the harmonic mean over directions.", "The distance to the next band is the least at one k-point, among the states within 0.1 eV of the edge.", "The moments are held in their order, which a real crystal may have lost at 300 K. Another order, even of nearly the same energy, can halve or double a heavy mass.", "Values are capped at 50 mₑ. A heavier mass is only rough, and the interpolation's noise can make it far too light.", "The remaining notes are on the crystal's structure and ground state.", "Without a U, the gap in r²SCAN+rVV10 of a compound with moments on an open d shell can be several times too narrow.", "r²SCAN+rVV10 can choose the wrong magnetic order, or give one to a crystal that really has none."], "caution": "Some of these results are doubtful; see the notes after them.", "structure": {"cell": {"a": 5.884, "b": 7.304, "c": 8.28, "alpha": 122.87, "beta": 94.76, "gamma": 104.62}, "sites": [["Cs", "2i", 0.2738, 0.2925, 0.1159], ["V", "2i", 0.2307, 0.9462, 0.5062], ["Se", "2i", 0.1897, 0.6684, 0.5949], ["S", "2i", 0.1659, 0.2751, 0.6906], ["S", "2i", 0.3864, 0.9033, 0.2589]], "relaxed_in": "r²SCAN+rVV10", "starting_structure": "a guess, made by putting other elements into another crystal's structure, and relaxing or resizing it with learned potentials"}, "values": {"electron_mass_mₑ": 5.1, "electron_masses_by_direction_mₑ": {"at 2° from a": 1.9, "at 11° from [01−1]": 21, "at 19° from the normal to the ab plane": 42}, "electron_density_of_states_mass_mₑ": 7.7, "effective_density_of_conduction_states_at_300_K_per_cm3": 5.4e+20, "distance_to_the_next_conduction_band_of_its_spin_eV": 0.04, "hole_mass_mₑ": 2.1, "hole_masses_by_direction_mₑ": {"along a": 0.73, "at 5° from c": 22, "normal to the ac plane": "over 50"}, "hole_density_of_states_mass_mₑ": 4.4, "effective_density_of_valence_states_at_300_K_per_cm3": 2.3e+20, "distance_to_the_next_valence_band_of_its_spin_eV": 0.26}, "ground_state": {"method": "r²SCAN+rVV10", "program": "dft", "energy_above_hull_meV_per_atom": 4, "magnetic_order": "antiferromagnetic"}, "notes_on_the_results": {"notes": ["Holes: 0.73 mₑ along a, 21.9 at 5° from c and 360 normal to the ac plane, with a harmonic mean of 2.13. Their density-of-states mass, with all bands and valleys, is 4.42 mₑ. At the edge's own wavevector, the next band of its spin lies 0.42 eV lower. Among the states within 0.1 eV of the edge, that vertical distance falls to about 0.26 eV.", "HSE06 puts a band edge in another valley, so the masses may differ from these.", "The gap of these bands, 0.58 eV, is well under HSE06's, 1.39, but HSE06 can overstate the gaps of such compounds, so either may be the nearer.", "The real crystal may be a metal, without these band edges.", "The magnetic cell is twice as large as the crystal's primitive cell. That folds the bands, so the next band can be the same one, brought from another wavevector.", "The remaining notes are on the crystal's structure and ground state.", "The crystal's relaxation moved far from the starting structure."], "on_the_method": {"known_error": "We have no test on magnets or on bands as narrow as its electrons', whose masses depend strongly on the functional, and whose real carriers often hop as small polarons."}}, "run_times": {"this_property": ["r²SCAN+rVV10 single point with band energies, 6 runs (20 atoms, 90 k-points, spin-polarised): from 35 s (bands at 53 k-points) to 1.9 min (bands at 320 k-points) on 16 vCPUs, summing to 7.4 min.", "BoltzTraP2, band interpolation and Boltzmann transport (20 atoms, 14 bands, 582 irreducible k-points): 8 s on 4 vCPUs (AMD EPYC).", "Together these used 2.0 vCPU-hours."]}}